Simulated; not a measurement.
{"material": "P4₂/nmc ZrO₂(100) on Pnma BeAl₂O₄(101)", "family": "junctions of semiconductors and insulators", "design": {"substrate": "BeAl2O4", "film": "ZrO2 P4_2/nmc", "fit": 1}, "method": "One abrupt interface between two stoichiometric slabs in vacuum, at 0 K, with the film strained to the substrate. Indices are on the axes of each space group's standard setting. Each crystal was relaxed beforehand in r²SCAN+rVV10 in VASP. The learned potential PET-MAD ranked its faces and endings, and with D3 chose the arrangement, and but for magnetic metals and some other magnets set the film's thinning and inner displacements and each slab's far face, which DFT holds as they are. r²SCAN+rVV10 in our DFT code (PAW, 480 eV, dipole correction) relaxed up to 6 Å on each side of the interface, and the same atoms of each slab alone, for up to three pairs of endings. The values are those of the pair with the highest work of separation less the cost of its two cuts, which is the potential's less what the bare slabs gain in DFT. Band edges are those of the unstrained bulk crystals in HSE06, plus any spin–orbit shift from r²SCAN in VASP, lined up by the atoms' potentials in each slab's middle, and followed to the interface along any field there.", "check_against_measurements": {"summary": "The valence offsets were compared with published measurements on 103 pairs, whatever face was measured, and the conduction offsets on 40, many of them derived from measured gaps. They were 0.91 and 0.93 eV off (root mean square). Half of the valence offsets were within 0.38 eV, but 19 missed by over 1 eV, and the worst by 3.9 eV. Sorted afterwards, those with a face that is said to be made neutral by a partly filled plane, or with a warning of a field, did no better than predicting no change, and those with a gap of over 6 eV were about 1.2 eV off. The work and the dipole are unchecked. About a fifth of the library was added after this comparison: most of its magnets, ordered alloys and semimetals, every crystal of over 24 atoms, and those with Pr, Nd or a noble gas.", "properties": {"valence offset": {"bar": "missed, with a mean error in a change of 0.92 eV, against a bar of 0.35 and 1.76 for predicting no change", "least_change_taken_as_resolved": "0.95 eV"}, "conduction offset": {"bar": "missed, with a mean error in a change of 0.70 eV, against a bar of 0.35 and 1.42 for predicting no change", "least_change_taken_as_resolved": "0.95 eV"}}}, "warnings": ["Only those faces of BeAl₂O₄ that have small cells were tried, so it may have one of lower energy.", "Nothing tests how far the two crystals would react in time, or whether this interface could be grown. Other faces, endings or oxygen contents can give very different values."], "caution": "Some of these results are doubtful; see the notes after them.", "substrate": {"formula": "BeAl2O4", "space_group": "Pnma", "lattice_lengths_A": [9.377, 5.46, 4.415], "face": "(101)", "cells_in_the_ending": 1, "outer_planes_before_relaxing": "Be, O₂ at 0.4 Å, BeAl₂O₂ at 0.9 Å, O₂ at 1.5 Å (the cut goes through a plane of Be₂O₂, and leaves it partly filled, with Be)", "on_the_relaxed_bare_face": "each element's outermost atom lies at a depth of 0.0 Å for Be, 0.3 Å for O and 1.1 Å for Al", "hse06_gap_eV": 8.41, "r2scan_rvv10_gap_without_spin_orbit_coupling_eV": 7.38, "spin_orbit_coupling_included": false, "bare_ionisation_energy_eV": 7.96, "bare_electron_affinity_eV": -0.44}, "film": {"formula": "ZrO2", "space_group": "P4_2/nmc", "lattice_lengths_A": [3.596, 3.596, 5.201], "face": "(100)", "cells_in_the_ending": 1, "outer_planes_before_relaxing": "ZrO₂, ZrO₂ at 1.8 Å", "on_the_relaxed_bare_face": "each element's outermost atom lies at a depth of 0.0 Å for O and 0.4 Å for Zr", "note": "The lattice lengths are the unstrained crystal's, and the bare levels the strained film's.", "hse06_gap_eV": 5.69, "r2scan_rvv10_gap_without_spin_orbit_coupling_eV": 4.58, "spin_orbit_coupling_included": true, "bare_ionisation_energy_eV": 7.7, "bare_electron_affinity_eV": 2.01}, "fit": "3 cells of ZrO₂(100) on 1 of BeAl₂O₄(101), with [001] along [010], in 56.6 Å² and 239 atoms; the film is strained by +5.0% and −3.9% in the plane and +0.7% along its normal", "values": {"valence_offset_eV": 0.59, "conduction_offset_eV": -2.13, "work_of_separation_J_per_m2": 2.55, "shortest_distance_across_A": 1.56, "interface_dipole_eV": 0.32, "alignment": "straddling (type I), with the lower conduction edge in ZrO₂ and the higher valence edge in ZrO₂"}, "standard_errors": {}, "definitions": {"valence_offset_eV": "The film's valence edge less the substrate's.", "conduction_offset_eV": "The film's conduction edge less the substrate's.", "work_of_separation_J_per_m2": "The energy to part the interface into two relaxed slabs, with the film still strained.", "shortest_distance_across_A": "The shortest distance between an atom of the substrate and one of the film.", "interface_dipole_eV": "How far joining raises the film's levels against the substrate's, from where a common vacuum level puts them."}, "search": ["the learned potential PET-MAD, with D3's dispersion, relaxed 32 placings, and has a work of separation of 2.52 J/m² for this one", "BeAl₂O₄ ends, before relaxing and in one cell of its face, in Be, O₂ at 0.4 Å, BeAl₂O₂ at 0.9 Å, O₂ at 1.5 Å (the cut goes through a plane of Be₂O₂, and leaves it partly filled, with Be)", "ZrO₂ ends, before relaxing and in one cell of its face, in ZrO₂, ZrO₂ at 1.8 Å"], "other_endings": [], "bonding": "shortest distance across 1.56 Å (O–Be, the film's atom first); contacts within 1.17 times their covalent radii and 0.7 Å of both atoms' shortest: O–Be 3.5 per nm² at 1.56–1.59 Å, O–Al 5.3 per nm² at 1.85–1.99 Å, Zr–O 8.8 per nm² at 2.04–2.51 Å", "structure": {"cell_A": [[5.46, 0.0, 0.0], [0.0, 10.364, 0.0], [0.0, 0.0, 53.76]], "symbols": "Be O O Be O O Al Al O O O O Al Al Al Al O O O O Al Al O O Be O O Be Be O O Be O O Al Al O O O O Al Al Al Al O O O O Al Al O O Be O O Be Be O O Be O O Al Al O O O O Al Al Al Al O O O O Al Al O O Be O O Be Be O O Be O O Al Al O O O O Al Al Al Al O O O O Al Al O O Be O O Be Be O O Be O O Al Al O O O O Al Al Al Al O O O O Al Al O O Be O O Be Zr O O Zr O O Zr O O Zr O O Zr O O Zr O O Zr O O Zr O O Zr O O Zr O O Zr O O Zr O O Zr O O Zr O O Zr O O Zr O O Zr O O Zr O O Zr O O Zr O O Zr O O Zr O O Zr O O Zr O O Zr O O Zr O O Zr O O Zr O O Zr O O Zr O O Zr O O Zr O O Zr O O", "substrate_atoms": 140, "positions_from_the_learned_potential_A": [[4.09, 2.98, 7.22], [5.31, 3.82, 7.55], [2.88, 3.82, 7.55], [1.36, 6.55, 7.95], [1.36, 8.08, 7.91], [4.09, 8.64, 7.97], [4.1, 10.34, 8.5], [4.09, 5.04, 8.3], [4.1, 1.71, 8.22], [1.36, 1.67, 8.76], [0.03, 6.17, 8.73], [2.7, 6.17, 8.72], [0.07, 2.84, 9.14], [5.45, 8.07, 9.1], [2.74, 8.07, 9.1], [2.66, 2.84, 9.14], [5.39, 9.92, 9.68], [2.8, 9.92, 9.68], [4.09, 3.92, 9.76], [1.37, 3.94, 9.98], [1.36, 0.6, 10.3], [1.36, 5.74, 10.37], [1.36, 7.64, 10.4], [4.1, 7.92, 10.48], [4.1, 9.53, 10.68], [0.07, 1.96, 10.9], [2.66, 1.96, 10.9], [4.1, 4.65, 11.14], [1.37, 2.9, 11.3], [5.37, 5.62, 11.53], [2.82, 5.62, 11.53], [1.36, 8.31, 11.83], [1.36, 9.99, 11.92], [4.1, 10.26, 12.03], [4.1, 1.85, 12.1], [4.09, 7.04, 12.13], [4.1, 3.67, 12.45], [1.37, 3.56, 12.73], [0.08, 8.04, 12.85], [2.65, 8.04, 12.85], [0.0, 4.72, 13.22], [0.0, 9.91, 13.22], [2.73, 9.91, 13.22], [2.73, 4.72, 13.22], [5.38, 1.41, 13.59], [2.81, 1.41, 13.59], [4.1, 5.89, 13.71], [1.37, 5.78, 13.98], [1.37, 2.4, 14.29], [1.37, 7.6, 14.33], [1.37, 9.54, 14.43], [4.1, 9.82, 14.52], [4.1, 1.15, 14.58], [0.08, 3.82, 14.9], [2.65, 3.82, 14.9], [4.1, 6.58, 15.11], [1.37, 4.75, 15.32], [5.38, 7.51, 15.53], [2.81, 7.51, 15.53], [1.37, 10.18, 15.85], [1.37, 1.5, 15.91], [4.1, 1.79, 16.0], [4.1, 3.72, 16.1], [4.1, 8.93, 16.14], [4.1, 5.55, 16.45], [1.37, 5.44, 16.72], [0.08, 9.92, 16.84], [2.65, 9.92, 16.84], [0.0, 6.6, 17.21], [0.0, 1.42, 17.21], [2.73, 1.42, 17.21], [2.73, 6.6, 17.21], [5.38, 3.29, 17.58], [2.81, 3.29, 17.58], [4.1, 7.77, 17.7], [1.37, 7.66, 17.98], [1.37, 4.28, 18.28], [1.37, 9.48, 18.32], [1.37, 1.06, 18.42], [4.1, 1.34, 18.51], [4.1, 3.03, 18.57], [0.08, 5.7, 18.89], [2.65, 5.7, 18.89], [4.1, 8.46, 19.1], [1.37, 6.63, 19.32], [5.38, 9.39, 19.53], [2.81, 9.39, 19.53], [1.37, 1.7, 19.84], [1.37, 3.39, 19.91], [4.1, 3.67, 19.99], [4.1, 5.6, 20.1], [4.1, 0.44, 20.14], [4.1, 7.43, 20.44], [1.37, 7.32, 20.72], [0.08, 1.43, 20.83], [2.65, 1.43, 20.83], [0.0, 8.48, 21.21], [0.0, 3.3, 21.21], [2.73, 3.3, 21.21], [2.73, 8.48, 21.21], [5.38, 5.17, 21.58], [2.81, 5.17, 21.58], [4.1, 9.65, 21.7], [1.37, 9.54, 21.97], [1.37, 6.16, 22.26], [1.37, 1.0, 22.32], [1.37, 2.92, 22.41], [4.1, 3.21, 22.51], [4.1, 4.9, 22.56], [0.09, 7.59, 22.89], [2.64, 7.59, 22.88], [4.07, 10.33, 23.11], [1.36, 8.52, 23.31], [5.36, 0.9, 23.54], [2.8, 0.89, 23.55], [1.36, 3.54, 23.84], [1.37, 5.24, 23.84], [4.12, 5.56, 23.95], [4.1, 7.48, 24.08], [4.11, 2.32, 24.17], [4.07, 9.31, 24.44], [1.32, 9.2, 24.74], [0.1, 3.29, 24.83], [2.67, 3.28, 24.82], [5.44, 0.02, 25.19], [0.07, 5.16, 25.18], [2.72, 5.16, 25.11], [2.72, 10.34, 25.25], [5.31, 7.08, 25.59], [2.78, 7.02, 25.52], [4.08, 1.17, 25.77], [1.37, 1.11, 26.05], [1.37, 7.94, 26.29], [1.54, 3.01, 26.38], [1.45, 4.86, 26.34], [4.13, 5.02, 26.35], [3.99, 6.62, 26.5], [5.38, 9.65, 26.92], [2.53, 9.32, 26.91], [1.38, 0.01, 27.31], [3.71, 8.6, 46.13], [2.54, 10.32, 46.54], [5.07, 10.32, 46.46], [1.04, 10.32, 44.94], [2.23, 8.59, 44.68], [5.04, 8.6, 44.57], [4.4, 8.6, 42.6], [3.37, 10.32, 42.65], [0.63, 10.32, 42.79], [1.7, 10.32, 40.91], [2.76, 8.6, 40.91], [0.02, 8.6, 40.91], [4.48, 8.59, 39.1], [3.41, 10.32, 39.1], [0.7, 10.31, 39.1], [1.7, 10.32, 37.29], [2.76, 8.6, 37.29], [0.02, 8.6, 37.29], [4.48, 8.59, 35.48], [3.41, 10.32, 35.48], [0.7, 10.31, 35.48], [1.7, 10.32, 33.67], [2.76, 8.6, 33.67], [0.02, 8.6, 33.67], [4.55, 8.52, 31.87], [3.41, 10.22, 31.85], [0.64, 10.35, 31.86], [1.9, 10.18, 30.25], [2.85, 8.34, 29.96], [0.15, 8.6, 30.05], [4.4, 8.56, 28.41], [3.71, 0.07, 29.01], [1.01, 0.73, 28.65], [3.71, 1.69, 46.13], [2.54, 3.41, 46.54], [5.07, 3.42, 46.46], [1.04, 3.41, 44.94], [2.23, 1.68, 44.68], [5.04, 1.69, 44.57], [4.4, 1.69, 42.6], [3.37, 3.41, 42.65], [0.63, 3.41, 42.79], [1.7, 3.41, 40.91], [2.76, 1.69, 40.91], [0.02, 1.69, 40.91], [4.48, 1.68, 39.1], [3.41, 3.41, 39.1], [0.7, 3.4, 39.1], [1.7, 3.41, 37.29], [2.76, 1.69, 37.29], [0.02, 1.69, 37.29], [4.48, 1.68, 35.48], [3.41, 3.41, 35.48], [0.7, 3.4, 35.48], [1.7, 3.41, 33.67], [2.76, 1.69, 33.67], [0.02, 1.69, 33.67], [4.33, 1.76, 31.85], [3.47, 3.51, 32.09], [0.7, 3.48, 31.79], [1.29, 3.12, 29.76], [2.4, 1.76, 30.63], [4.82, 2.36, 29.9], [4.54, 1.43, 27.89], [2.9, 2.86, 27.82], [0.25, 3.16, 27.76], [3.71, 5.14, 46.13], [2.54, 6.87, 46.54], [5.07, 6.87, 46.46], [1.04, 6.87, 44.94], [2.23, 5.14, 44.68], [5.04, 5.14, 44.57], [4.4, 5.14, 42.6], [3.37, 6.87, 42.65], [0.63, 6.87, 42.79], [1.7, 6.87, 40.91], [2.76, 5.14, 40.91], [0.02, 5.14, 40.91], [4.48, 5.13, 39.1], [3.41, 6.86, 39.1], [0.7, 6.86, 39.1], [1.7, 6.87, 37.29], [2.76, 5.14, 37.29], [0.02, 5.14, 37.29], [4.48, 5.13, 35.48], [3.41, 6.86, 35.48], [0.7, 6.86, 35.48], [1.7, 6.87, 33.67], [2.76, 5.14, 33.67], [0.02, 5.14, 33.67], [4.6, 5.1, 31.86], [3.53, 6.8, 31.83], [0.79, 6.82, 31.76], [1.57, 6.75, 29.76], [2.52, 4.88, 29.68], [5.38, 5.16, 29.81], [4.07, 4.59, 28.34], [3.65, 6.71, 28.05], [0.86, 7.38, 27.98]], "relaxed_positions_A": [[4.09, 2.98, 7.22], [5.31, 3.82, 7.55], [2.88, 3.82, 7.55], [1.36, 6.55, 7.95], [1.36, 8.08, 7.91], [4.09, 8.64, 7.97], [4.1, 10.34, 8.5], [4.09, 5.04, 8.3], [4.1, 1.71, 8.22], [1.36, 1.67, 8.76], [0.03, 6.17, 8.73], [2.7, 6.17, 8.72], [0.07, 2.84, 9.14], [5.45, 8.07, 9.1], [2.74, 8.07, 9.1], [2.66, 2.84, 9.14], [5.39, 9.92, 9.68], [2.8, 9.92, 9.68], [4.09, 3.92, 9.76], [1.37, 3.94, 9.98], [1.36, 0.6, 10.3], [1.36, 5.74, 10.37], [1.36, 7.64, 10.4], [4.1, 7.92, 10.48], [4.1, 9.53, 10.68], [0.07, 1.96, 10.9], [2.66, 1.96, 10.9], [4.1, 4.65, 11.14], [1.37, 2.9, 11.3], [5.37, 5.62, 11.53], [2.82, 5.62, 11.53], [1.36, 8.31, 11.83], [1.36, 9.99, 11.92], [4.1, 10.26, 12.03], [4.1, 1.85, 12.1], [4.09, 7.04, 12.13], [4.1, 3.67, 12.45], [1.37, 3.56, 12.73], [0.08, 8.04, 12.85], [2.65, 8.04, 12.85], [0.0, 4.72, 13.22], [0.0, 9.91, 13.22], [2.73, 9.91, 13.22], [2.73, 4.72, 13.22], [5.38, 1.41, 13.59], [2.81, 1.41, 13.59], [4.1, 5.89, 13.71], [1.37, 5.78, 13.98], [1.37, 2.4, 14.29], [1.37, 7.6, 14.33], [1.37, 9.54, 14.43], [4.1, 9.82, 14.52], [4.1, 1.15, 14.58], [0.08, 3.82, 14.9], [2.65, 3.82, 14.9], [4.1, 6.58, 15.11], [1.37, 4.75, 15.32], [5.38, 7.51, 15.53], [2.81, 7.51, 15.53], [1.37, 10.18, 15.85], [1.37, 1.5, 15.91], [4.1, 1.79, 16.0], [4.1, 3.72, 16.1], [4.1, 8.93, 16.14], [4.1, 5.55, 16.45], [1.37, 5.44, 16.72], [0.08, 9.92, 16.84], [2.65, 9.92, 16.84], [0.0, 6.6, 17.21], [0.0, 1.42, 17.21], [2.73, 1.42, 17.21], [2.73, 6.6, 17.21], [5.38, 3.29, 17.58], [2.81, 3.29, 17.58], [4.1, 7.77, 17.7], [1.37, 7.66, 17.98], [1.37, 4.28, 18.28], [1.37, 9.48, 18.32], [1.37, 1.06, 18.42], [4.1, 1.34, 18.51], [4.1, 3.03, 18.57], [0.08, 5.7, 18.89], [2.65, 5.7, 18.89], [4.1, 8.46, 19.1], [1.37, 6.63, 19.32], [5.38, 9.39, 19.53], [2.81, 9.39, 19.53], [1.37, 1.7, 19.84], [1.37, 3.39, 19.91], [4.1, 3.67, 19.99], [4.1, 5.6, 20.1], [4.1, 0.44, 20.14], [4.1, 7.43, 20.44], [1.37, 7.32, 20.72], [0.08, 1.43, 20.83], [2.65, 1.43, 20.83], [0.0, 8.48, 21.21], [0.0, 3.3, 21.21], [2.73, 3.3, 21.21], [2.73, 8.48, 21.21], [5.38, 5.17, 21.58], [2.81, 5.17, 21.58], [4.1, 9.65, 21.7], [1.37, 9.54, 21.97], [1.37, 6.16, 22.26], [1.37, 1.0, 22.32], [1.37, 2.92, 22.42], [4.1, 3.22, 22.51], [4.1, 4.9, 22.56], [0.09, 7.59, 22.89], [2.64, 7.59, 22.89], [4.07, 10.33, 23.11], [1.36, 8.52, 23.32], [5.36, 0.9, 23.54], [2.8, 0.89, 23.56], [1.36, 3.53, 23.85], [1.37, 5.24, 23.84], [4.12, 5.56, 23.96], [4.1, 7.48, 24.08], [4.11, 2.32, 24.16], [4.07, 9.31, 24.45], [1.32, 9.2, 24.74], [0.1, 3.29, 24.83], [2.67, 3.28, 24.82], [5.44, 0.02, 25.19], [0.07, 5.16, 25.19], [2.72, 5.16, 25.12], [2.72, 10.34, 25.26], [5.31, 7.08, 25.6], [2.79, 7.02, 25.53], [4.08, 1.17, 25.77], [1.37, 1.11, 26.06], [1.38, 7.94, 26.29], [1.53, 3.01, 26.38], [1.45, 4.85, 26.35], [4.13, 5.01, 26.35], [4.0, 6.62, 26.51], [5.38, 9.65, 26.93], [2.53, 9.33, 26.92], [1.38, 0.01, 27.32], [3.7, 8.6, 46.14], [2.52, 10.32, 46.55], [5.05, 10.32, 46.47], [1.02, 10.32, 44.95], [2.21, 8.59, 44.69], [5.03, 8.59, 44.58], [4.38, 8.6, 42.61], [3.36, 10.32, 42.66], [0.61, 10.32, 42.8], [1.68, 10.32, 40.92], [2.75, 8.59, 40.92], [0.0, 8.6, 40.92], [4.46, 8.59, 39.11], [3.4, 10.32, 39.11], [0.68, 10.31, 39.11], [1.68, 10.32, 37.3], [2.75, 8.59, 37.3], [0.0, 8.6, 37.3], [4.46, 8.59, 35.49], [3.4, 10.32, 35.49], [0.68, 10.31, 35.49], [1.68, 10.32, 33.68], [2.75, 8.59, 33.68], [0.0, 8.6, 33.68], [4.54, 8.52, 31.87], [3.4, 10.22, 31.86], [0.64, 10.34, 31.86], [1.91, 10.19, 30.25], [2.85, 8.34, 29.97], [0.14, 8.59, 30.06], [4.39, 8.57, 28.42], [3.72, 0.08, 29.03], [1.01, 0.73, 28.66], [3.7, 1.69, 46.14], [2.52, 3.41, 46.55], [5.05, 3.41, 46.47], [1.02, 3.41, 44.95], [2.21, 1.68, 44.69], [5.03, 1.69, 44.58], [4.38, 1.69, 42.61], [3.36, 3.41, 42.66], [0.61, 3.41, 42.8], [1.68, 3.41, 40.92], [2.75, 1.68, 40.92], [0.0, 1.69, 40.92], [4.46, 1.68, 39.11], [3.4, 3.41, 39.11], [0.68, 3.4, 39.11], [1.68, 3.41, 37.3], [2.75, 1.68, 37.3], [0.0, 1.69, 37.3], [4.46, 1.68, 35.49], [3.4, 3.41, 35.49], [0.68, 3.4, 35.49], [1.68, 3.41, 33.68], [2.75, 1.68, 33.68], [0.0, 1.69, 33.68], [4.32, 1.76, 31.85], [3.47, 3.51, 32.1], [0.7, 3.48, 31.79], [1.29, 3.12, 29.76], [2.39, 1.77, 30.64], [4.82, 2.37, 29.89], [4.53, 1.43, 27.9], [2.89, 2.86, 27.83], [0.24, 3.16, 27.76], [3.7, 5.14, 46.14], [2.52, 6.87, 46.55], [5.05, 6.87, 46.47], [1.02, 6.87, 44.95], [2.21, 5.14, 44.69], [5.03, 5.14, 44.58], [4.38, 5.14, 42.61], [3.36, 6.87, 42.66], [0.61, 6.87, 42.8], [1.68, 6.87, 40.92], [2.75, 5.14, 40.92], [0.0, 5.14, 40.92], [4.46, 5.13, 39.11], [3.4, 6.86, 39.11], [0.68, 6.86, 39.11], [1.68, 6.87, 37.3], [2.75, 5.14, 37.3], [0.0, 5.14, 37.3], [4.46, 5.13, 35.49], [3.4, 6.86, 35.49], [0.68, 6.86, 35.49], [1.68, 6.87, 33.68], [2.75, 5.14, 33.68], [0.0, 5.14, 33.68], [4.61, 5.1, 31.86], [3.52, 6.79, 31.84], [0.78, 6.81, 31.76], [1.57, 6.75, 29.77], [2.53, 4.88, 29.69], [5.39, 5.15, 29.8], [4.07, 4.59, 28.35], [3.66, 6.71, 28.06], [0.87, 7.39, 27.99]], "largest_force_eV_per_A": 0.024}, "notes_on_the_results": {"warnings": ["BeAl₂O₄'s bare levels, and so the dipole, are those of its partly filled plane, and may be far from a real surface's. So may the line-up, where the crystals hardly bond."]}, "run_times": ["structure search with the learned potential PET-MAD and D3 (239 atoms): 891 s on 16 vCPUs (AMD EPYC).", "r²SCAN+rVV10 potentials and edges of a bulk crystal in our DFT code, 2 runs (6 to 28 atoms): 4 s each on 16 vCPUs (AMD EPYC).", "HSE06 band edges of a bulk crystal in our DFT code, 2 runs (6 to 28 atoms): 6 to 11 s each on 16 vCPUs (AMD EPYC).", "r²SCAN+rVV10 relaxation of a slab in our DFT code, 3 runs (99 to 239 atoms): 125 to 660 s each on 16 vCPUs (Intel Xeon).", "r²SCAN+rVV10 single point of a slab in our DFT code, 3 runs (99 to 239 atoms): 40 to 199 s each on 16 vCPUs (Intel Xeon)."]}